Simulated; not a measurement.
{"formula": "Y2Pd5Cu", "space_group": "Pbam", "property": "orbital make-up of the electronic states", "method": {"name": "r²SCAN, with Löwdin's projections of the states", "program": "our DFT code", "known_error": "In our tests on 61 crystals, our DFT code and VASP agreed within 0.05 eV on a centre and 1 point on a share nine times in ten, but another choice of orbitals often changes a share by 10 to 60% of itself, and typically moves a centre by 0.1 eV, or by 0.3 for an early metal's d and 0.7 for a metal's p."}, "notes": ["Our DFT code projects the states on free atoms' orbitals, made orthogonal by Löwdin's method, and our own script averages over energy, so counts and shares are approximate.", "A shell's centre is the mean energy of the middle 80% of its filled states, over all its element's atoms, and its marks are the means around their 10% and 90% points. Its count includes its share of the bonds, so a formally empty shell has one too.", "Energies are from the Fermi level, and states are counted down to −12 eV, or −17 for Y 4d. A shell may have gaps between its marks, so its centre is a mean and needn't be a level. Weight in a distant band can pull a mark far out, and the centre too.", "Densities of states are of both spins, and are converged to about 5%, except beside narrow peaks and in dips. Those at the Fermi level are averaged over about 0.1 eV, so beside a steep edge they take in its tail.", "The d shell of Y is wide enough to take in part of the neighbours' states, so its weight in the filled states and at the Fermi level can be too high."], "caution": "Some of these results are doubtful; see the notes after them.", "values": {"filled_shells": {"Y 4d": {"electrons_per_atom": 2.0, "centre_eV": -3.05, "lower_mark_eV": -4.7, "upper_mark_eV": -0.7}, "Pd 4d": {"electrons_per_atom": 9.3, "centre_eV": -3.04, "lower_mark_eV": -4.4, "upper_mark_eV": -1.5}, "Cu 3d": {"electrons_per_atom": 9.7, "centre_eV": -2.61, "lower_mark_eV": -3.8, "upper_mark_eV": -1.7}}, "states_at_the_fermi_level_per_eV_per_atom": 0.17, "mean_states_per_eV_per_atom_in_ranges_from_the_fermi_level": {"−1.5 to 0 eV": 0.6, "−0.3 to 0 eV": 0.19, "0 to 0.3 eV": 0.16, "0 to 1.5 eV": 0.23}, "shares_at_the_fermi_level_percent": {"Y 4d": 34, "Pd 4d": 13, "Cu 3d": 1, "the rest": 52}, "states_at_the_fermi_level_per_eV_per_atom_of_its_element": {"Y 4d": 0.24, "Pd 4d": 0.036, "Cu 3d": 0.017}}, "structure": {"cell": {"a": 5.731, "b": 11.427, "c": 4.114}, "sites": [["Y", "4g", 0.231, 0.1292, 0], ["Pd", "2b", 0, 0, 0.5], ["Pd", "4g", 0.2279, 0.3822, 0], ["Pd", "4h", 0.0191, 0.7464, 0.5], ["Cu", "2d", 0, 0.5, 0.5]], "relaxed_in": "r²SCAN", "starting_structure": "a guess, made by putting other elements into another crystal's structure, and relaxing or resizing it with learned potentials"}, "ground_state": {"method": "r²SCAN", "program": "our DFT code", "energy_above_hull_meV_per_atom": 0, "magnetic_order": "none"}, "notes_on_the_results": {"notes": ["Within 1.5 eV of the Fermi level the density of states, per eV and atom and averaged over about 0.1 eV, is highest (1.28) at −1.15 eV. Within 1.5 eV of the Fermi level it is lowest (0.066) at +0.80 eV.", "The rest of the states lies in shells that aren't named, such as most elements' outer s, or in no orbital, as between the atoms. At the Fermi level it is so large that the named shells are a poor description. Most metals' empty p shells aren't projected on, so their neighbours' counts and shares take in part of that weight."]}, "run_times": {"this_property": ["Our DFT code, r²SCAN single point with density of states (16 atoms, 162 k-points, 1,152-point k-mesh for the density of states): 48 s on 16 vCPUs (AMD EPYC)."]}}